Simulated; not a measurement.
{"material": "Fm-3m LaTe(100) on P-43m Cu₃NbS₄(110)", "family": "metals on semiconductors and insulators", "design": {"substrate": "Cu3NbS4", "film": "LaTe", "fit": 1}, "method": "One abrupt interface between two stoichiometric slabs in vacuum, at 0 K, with the film strained to the substrate. Indices are on the axes of each space group's standard setting. Each crystal was relaxed beforehand in r²SCAN+rVV10 in VASP. The learned potential PET-MAD ranked its faces and endings, and with D3 chose the arrangement, and but for magnetic metals and some other magnets set the film's thinning and inner displacements and each slab's far face, which DFT holds as they are. r²SCAN+rVV10 in our DFT code (PAW, 480 eV, dipole correction) relaxed up to 6 Å on each side of the interface, and the same atoms of each slab alone, for up to three pairs of endings. The values are those of the pair with the highest work of separation less the cost of its two cuts, which is the potential's less what the bare slabs gain in DFT. That pair's bare substrate is then looked up in a table, made once beforehand, of the slabs that this library's calculations relaxed for the same cut of that face. The lowest in the same cell and on the same k-mesh is taken, unless one on another mesh, or in a smaller cell that tiles this one, is clearly lower. Any with more paired anions is passed over. The table's slab is run as it stands, in this cell and on this k-mesh, and here it's 0.15 J/m² lower than the search's own. So the work of separation, the substrate's bare levels and the dipole are that slab's. The bare film is the search's own, and may not be its lowest. The field that carries the joined cell's band edges to the interface is still fitted with the search's own slab. Band edges are those of the unstrained bulk crystals in HSE06, plus any spin–orbit shift, lined up by the atoms' potentials in each slab's middle, and followed to the interface along any field there. The spin–orbit shifts of Cu₃NbS₄ are from r²SCAN in VASP.", "check_against_measurements": {"summary": "The barriers were compared with published measurements on 249 pairs, whatever face was measured and with a pair's two barriers related by its measured gap, and were 0.45 eV off for electrons and 0.53 for holes (root mean square), with the largest misses on wide gaps. Their differences between two substrates under one metal beat predicting none, though for electrons only narrowly without the gaps of over 5 eV, but those between two metals on one substrate didn't: they were 0.44 eV off against 0.38, though 70% of those measured at 0.2 eV or more had the right sign. The works were compared with those of 62 pairs, mostly from liquid drops on ceramics or glass and then raised by 28% (the median by which the solid metals' calculated surface energies exceed their liquids' measured surface tensions), and were 0.76 J/m² too high on average, most of all on nitrides, SiC and diamond, and their differences were worse than predicting none (1.04 against 0.54 J/m²). The dipole is unchecked. Where two metals' barriers were calculated to differ by 0.65 eV or more, the measured difference was typically a third of that, so a ranking of metals is the calculation's, and may not hold in real contacts. The 25 electron barriers that were calculated at 0.6 eV or less, with 1.5 eV or more for holes, were 0.5 eV too low on average. About a fifth of the library was added after this comparison: most of its magnets, ordered alloys and semimetals, every crystal of over 24 atoms, and those with Pr, Nd or a noble gas. Eleven electron barriers with those metals, seven of them Cr's, were then 0.77 eV off, or 0.43 without Cr on BN, which was 2.2 eV too low. Three more were stopped unfinished.", "properties": {"electron barrier": {"bar": "missed, with an error in a change of substrate of 0.63 eV, against a bar of 0.40 and 1.31 for predicting no change", "least_change_taken_as_resolved": "0.65 eV"}, "hole barrier": {"bar": "missed, with an error in a change of substrate of 0.80 eV, against a bar of 0.40 and 1.71 for predicting no change", "least_change_taken_as_resolved": "0.8 eV"}}, "failed": {"a barrier's change between two metals on one substrate": "an error of 0.44 eV, against a bar of 0.40 and 0.38 for predicting no change", "work of separation": "an error in a change of 1.04 J/m², against a bar of 0.45 and 0.54 for predicting no change"}}, "known_limit": "Against measurements of liquid metals on crystals with a gap, this method's works of separation did worse than predicting no change. They are those of ideal, clean faces, and can be many times the measured ones, above all on diamond, SiC and nitrides.", "warnings": ["Nothing tests how far the two crystals would react in time, or whether this interface could be grown. Other faces, endings or oxygen contents can give very different values."], "caution": "Some of these results are doubtful; see the notes after them.", "substrate": {"formula": "Cu3NbS4", "space_group": "P-43m", "lattice_lengths_A": [5.448, 5.448, 5.448], "face": "(110)", "cells_in_the_ending": 1, "outer_planes_before_relaxing": "CuS, CuNbS₂ at 1.9 Å (the cut goes through a plane of Cu₂S₂, and leaves it partly filled, with CuS)", "on_the_relaxed_bare_face": "each element's outermost atom lies at a depth of 0.0 Å for S, 1.7 Å for Nb and 1.8 Å for Cu", "hse06_gap_eV": 2.58, "r2scan_rvv10_gap_without_spin_orbit_coupling_eV": 1.81, "spin_orbit_coupling_included": true, "bare_ionisation_energy_eV": 7.54, "bare_electron_affinity_eV": 4.96}, "film": {"formula": "LaTe", "space_group": "Fm-3m", "lattice_lengths_A": [6.466, 6.466, 6.466], "face": "(100)", "cells_in_the_ending": 1, "outer_planes_before_relaxing": "LaTe, LaTe at 3.2 Å", "on_the_relaxed_bare_face": "each element's outermost atom lies at a depth of 0.0 Å for Te and 0.4 Å for La", "note": "The lattice lengths are the unstrained crystal's, and the bare levels the strained film's.", "bare_work_function_eV": 2.81}, "fit": "6 cells of LaTe(100) on 3 of Cu₃NbS₄(110), with [011] along [1-11], in 125.9 Å² and 168 atoms; the film is strained by +3.2% and −2.7% in the plane and +0.1% along its normal", "values": {"electron_barrier_eV": 0.58, "hole_barrier_eV": 2.0, "work_of_separation_J_per_m2": 0.73, "shortest_distance_across_A": 2.53, "interface_dipole_eV": -2.73}, "standard_errors": {}, "definitions": {"electron_barrier_eV": "The substrate's conduction edge less the Fermi level.", "hole_barrier_eV": "The Fermi level less the substrate's valence edge.", "work_of_separation_J_per_m2": "The energy to part the interface into two relaxed slabs, with the film still strained.", "shortest_distance_across_A": "The shortest distance between an atom of the substrate and one of the film.", "interface_dipole_eV": "How far joining raises the film's levels against the substrate's, from where a common vacuum level puts them."}, "search": ["the learned potential PET-MAD, with D3's dispersion, relaxed 32 placings, and has a work of separation of 1.08 J/m² for this one, against its own bare slabs", "Cu₃NbS₄ ends, before relaxing and in one cell of its face, in CuS, CuNbS₂ at 1.9 Å (the cut goes through a plane of Cu₂S₂, and leaves it partly filled, with CuS)", "LaTe ends, before relaxing and in one cell of its face, in LaTe, LaTe at 3.2 Å"], "other_endings": [], "bonding": "shortest distance across 2.53 Å (Te–Cu, the film's atom first); contacts within 1.17 times their covalent radii and 0.7 Å of both atoms' shortest: Te–Cu 2.4 per nm² at 2.53–2.89 Å, La–S 5.6 per nm² at 2.75–3.34 Å, La–Cu 4.0 per nm² at 2.91–3.27 Å, La–Nb 0.8 per nm² at 3.56 Å", "structure": {"cell_A": [[5.448, 7.704, 0.0], [-10.896, 7.704, 0.0], [0.0, 0.0, 44.8]], "symbols": "Cu S Cu Nb S S S Cu Cu S Cu Nb S S S Cu Cu S Cu Nb S S S Cu Cu S Cu Nb S S S Cu Cu S Cu Nb S S S Cu Cu S Cu Nb S S S Cu Cu S Cu Nb S S S Cu Cu S Cu Nb S S S Cu Cu S Cu Nb S S S Cu Cu S Cu Nb S S S Cu Cu S Cu Nb S S S Cu Cu S Cu Nb S S S Cu Cu S Cu Nb S S S Cu Cu S Cu Nb S S S Cu Cu S Cu Nb S S S Cu La Te La Te La Te La Te La Te La Te La Te La Te La Te La Te La Te La Te La Te La Te La Te La Te La Te La Te La Te La Te La Te La Te La Te La Te", "substrate_atoms": 120, "positions_from_the_learned_potential_A": [[-7.93, 5.98, 7.26], [-1.27, 11.9, 6.82], [-5.44, 11.64, 8.75], [-2.71, 11.55, 8.65], [-4.05, 13.51, 8.82], [-4.09, 9.74, 8.71], [-1.41, 11.52, 10.57], [-2.78, 9.63, 10.62], [-2.68, 13.44, 10.67], [-1.39, 7.7, 10.68], [-5.45, 7.7, 12.57], [-2.72, 7.7, 12.57], [-4.06, 9.59, 12.57], [-4.06, 13.52, 12.57], [-1.39, 7.7, 14.45], [-2.72, 13.48, 14.49], [-2.72, 9.63, 14.49], [-1.39, 11.56, 14.53], [-5.45, 11.56, 16.42], [-2.72, 11.56, 16.42], [-4.06, 13.44, 16.42], [-4.06, 9.67, 16.42], [-1.39, 11.56, 18.31], [-2.72, 9.63, 18.34], [-2.72, 13.48, 18.34], [-1.39, 7.7, 18.38], [-5.45, 7.7, 20.27], [-2.72, 7.7, 20.27], [-4.06, 9.59, 20.27], [-4.06, 13.52, 20.27], [-1.38, 7.71, 22.17], [-8.15, 5.77, 22.19], [-2.79, 9.62, 22.24], [-1.49, 11.52, 22.17], [-5.36, 11.61, 23.94], [-2.64, 11.55, 24.17], [-3.92, 13.59, 24.25], [-4.07, 9.67, 24.23], [-0.96, 11.82, 25.74], [-7.69, 5.98, 25.8], [2.97, 5.98, 7.26], [-6.72, 11.9, 6.82], [0.01, 3.94, 8.75], [-8.16, 11.55, 8.65], [1.4, 5.81, 8.82], [1.36, 2.04, 8.71], [-6.86, 11.52, 10.57], [-8.23, 9.63, 10.62], [2.77, 5.74, 10.67], [-6.84, 7.7, 10.68], [0.0, 0.0, 12.57], [-8.17, 7.7, 12.57], [-9.51, 9.59, 12.57], [1.39, 5.82, 12.57], [-6.84, 7.7, 14.45], [2.72, 5.78, 14.49], [-8.17, 9.63, 14.49], [-6.84, 11.56, 14.53], [0.0, 3.85, 16.42], [2.72, 3.85, 16.42], [1.39, 5.74, 16.42], [-9.51, 9.67, 16.42], [-6.84, 11.56, 18.31], [-8.17, 9.63, 18.34], [2.72, 5.78, 18.34], [-6.84, 7.7, 18.38], [0.0, 0.0, 20.27], [-8.17, 7.7, 20.27], [-9.51, 9.59, 20.27], [1.39, 5.82, 20.27], [-6.82, 7.7, 22.17], [2.75, 5.74, 22.13], [-8.17, 9.62, 22.21], [-6.82, 11.55, 22.18], [0.06, 3.75, 23.84], [-8.15, 11.58, 24.07], [1.3, 5.74, 23.98], [-9.41, 9.67, 24.19], [-6.66, 12.05, 25.83], [2.32, 5.75, 25.94], [-2.48, 5.98, 7.26], [-1.27, 4.19, 6.82], [-5.44, 3.94, 8.75], [-2.71, 3.85, 8.65], [-4.05, 5.81, 8.82], [1.36, 9.74, 8.71], [-1.41, 3.81, 10.57], [2.67, 9.63, 10.62], [-2.68, 5.74, 10.67], [4.06, 7.7, 10.68], [0.0, 7.7, 12.57], [2.72, 7.7, 12.57], [1.39, 9.59, 12.57], [-4.06, 5.82, 12.57], [4.06, 7.7, 14.45], [-2.72, 5.78, 14.49], [2.72, 9.63, 14.49], [-1.39, 3.85, 14.53], [0.0, 11.56, 16.42], [-2.72, 3.85, 16.42], [-4.06, 5.74, 16.42], [1.39, 9.67, 16.42], [-1.39, 3.85, 18.31], [2.72, 9.63, 18.34], [-2.72, 5.78, 18.34], [4.06, 7.7, 18.38], [0.0, 7.7, 20.27], [2.72, 7.7, 20.27], [1.39, 9.59, 20.27], [-4.06, 5.82, 20.27], [4.07, 7.67, 22.17], [-2.64, 5.76, 22.11], [2.73, 9.59, 22.18], [-1.39, 3.8, 22.07], [-5.34, 3.83, 23.77], [-2.67, 3.86, 23.97], [-3.97, 5.81, 24.03], [1.47, 9.64, 24.2], [-1.26, 3.94, 25.8], [-2.62, 5.79, 25.89], [-3.66, 4.9, 37.58], [-1.39, 11.96, 37.98], [-1.38, 11.97, 34.65], [-3.65, 4.91, 34.5], [-3.64, 4.93, 31.41], [-1.37, 11.97, 31.5], [-1.42, 11.99, 28.39], [-3.74, 5.06, 28.21], [-0.03, 2.33, 37.58], [2.24, 9.4, 37.98], [2.25, 9.4, 34.65], [-0.02, 2.34, 34.5], [-0.03, 2.3, 31.37], [2.24, 9.41, 31.28], [2.24, 9.76, 27.05], [0.0, 1.99, 28.16], [-7.29, 7.47, 37.58], [-5.02, 14.53, 37.98], [-5.02, 14.54, 34.65], [-7.28, 7.48, 34.5], [-7.28, 7.46, 31.38], [-5.0, 14.51, 31.28], [-5.03, 14.24, 26.95], [-7.18, 7.58, 27.7], [-0.94, 8.75, 37.58], [-4.11, 8.11, 37.98], [-4.11, 8.12, 34.65], [-0.93, 8.76, 34.5], [-0.96, 8.75, 31.38], [-4.12, 8.12, 31.29], [-3.9, 8.26, 26.74], [-0.88, 8.82, 28.09], [2.7, 6.19, 37.58], [-0.48, 5.54, 37.98], [-0.48, 5.55, 34.65], [2.7, 6.19, 34.5], [2.71, 6.2, 31.4], [-0.46, 5.53, 31.25], [-0.46, 5.61, 27.93], [2.74, 6.64, 28.18], [-4.57, 11.32, 37.58], [-7.74, 10.68, 37.98], [-7.74, 10.68, 34.65], [-4.56, 11.33, 34.5], [-4.56, 11.32, 31.41], [-7.74, 10.68, 31.27], [-7.84, 10.79, 28.02], [-4.51, 11.23, 28.22]], "relaxed_positions_A": [[-7.93, 5.98, 7.26], [-1.27, 11.9, 6.82], [-5.44, 11.64, 8.75], [-2.71, 11.55, 8.65], [-4.05, 13.51, 8.82], [-4.09, 9.74, 8.71], [-1.41, 11.52, 10.57], [-2.78, 9.63, 10.62], [-2.68, 13.44, 10.67], [-1.39, 7.7, 10.68], [-5.45, 7.7, 12.57], [-2.72, 7.7, 12.57], [-4.06, 9.59, 12.57], [-4.06, 13.52, 12.57], [-1.39, 7.7, 14.45], [-2.72, 13.48, 14.49], [-2.72, 9.63, 14.49], [-1.39, 11.56, 14.53], [-5.45, 11.56, 16.42], [-2.72, 11.56, 16.42], [-4.06, 13.44, 16.42], [-4.06, 9.67, 16.42], [-1.39, 11.56, 18.31], [-2.72, 9.63, 18.34], [-2.72, 13.48, 18.34], [-1.39, 7.7, 18.38], [-5.45, 7.7, 20.27], [-2.72, 7.7, 20.27], [-4.06, 9.59, 20.27], [-4.06, 13.52, 20.27], [-1.38, 7.7, 22.15], [-8.13, 5.75, 22.17], [-2.82, 9.56, 22.29], [-1.47, 11.48, 22.16], [-5.35, 11.63, 24.06], [-2.65, 11.57, 24.16], [-3.92, 13.53, 24.13], [-4.04, 9.7, 24.31], [-1.03, 11.99, 25.73], [-7.94, 6.06, 25.86], [2.97, 5.98, 7.26], [-6.72, 11.9, 6.82], [0.01, 3.94, 8.75], [-8.16, 11.55, 8.65], [1.4, 5.81, 8.82], [1.36, 2.04, 8.71], [-6.86, 11.52, 10.57], [-8.23, 9.63, 10.62], [2.77, 5.74, 10.67], [-6.84, 7.7, 10.68], [0.0, 0.0, 12.57], [-8.17, 7.7, 12.57], [-9.51, 9.59, 12.57], [1.39, 5.82, 12.57], [-6.84, 7.7, 14.45], [2.72, 5.78, 14.49], [-8.17, 9.63, 14.49], [-6.84, 11.56, 14.53], [0.0, 3.85, 16.42], [2.72, 3.85, 16.42], [1.39, 5.74, 16.42], [-9.51, 9.67, 16.42], [-6.84, 11.56, 18.31], [-8.17, 9.63, 18.34], [2.72, 5.78, 18.34], [-6.84, 7.7, 18.38], [0.0, 0.0, 20.27], [-8.17, 7.7, 20.27], [-9.51, 9.59, 20.27], [1.39, 5.82, 20.27], [-6.82, 7.71, 22.15], [2.77, 5.7, 22.13], [-8.17, 9.66, 22.26], [-6.78, 11.53, 22.26], [0.07, 3.79, 23.8], [-8.15, 11.66, 24.21], [1.31, 5.76, 23.94], [-9.41, 9.73, 24.2], [-6.58, 12.35, 25.87], [1.86, 5.44, 26.19], [-2.48, 5.98, 7.26], [-1.27, 4.19, 6.82], [-5.44, 3.94, 8.75], [-2.71, 3.85, 8.65], [-4.05, 5.81, 8.82], [1.36, 9.74, 8.71], [-1.41, 3.81, 10.57], [2.67, 9.63, 10.62], [-2.68, 5.74, 10.67], [4.06, 7.7, 10.68], [0.0, 7.7, 12.57], [2.72, 7.7, 12.57], [1.39, 9.59, 12.57], [-4.06, 5.82, 12.57], [4.06, 7.7, 14.45], [-2.72, 5.78, 14.49], [2.72, 9.63, 14.49], [-1.39, 3.85, 14.53], [0.0, 11.56, 16.42], [-2.72, 3.85, 16.42], [-4.06, 5.74, 16.42], [1.39, 9.67, 16.42], [-1.39, 3.85, 18.31], [2.72, 9.63, 18.34], [-2.72, 5.78, 18.34], [4.06, 7.7, 18.38], [0.0, 7.7, 20.27], [2.72, 7.7, 20.27], [1.39, 9.59, 20.27], [-4.06, 5.82, 20.27], [4.07, 7.66, 22.15], [-2.61, 5.72, 22.07], [2.7, 9.54, 22.22], [-1.39, 3.74, 22.06], [-5.35, 3.92, 23.81], [-2.68, 3.84, 23.99], [-3.94, 5.81, 23.97], [1.41, 9.66, 24.21], [-1.28, 4.19, 25.76], [-2.63, 6.03, 25.79], [-3.69, 4.93, 37.61], [-1.42, 11.99, 38.01], [-1.41, 11.99, 34.67], [-3.68, 4.93, 34.53], [-3.69, 4.95, 31.43], [-1.43, 12.0, 31.54], [-1.47, 12.04, 28.45], [-3.78, 5.04, 28.25], [-0.06, 2.36, 37.61], [2.21, 9.42, 38.01], [2.22, 9.43, 34.67], [-0.05, 2.36, 34.53], [-0.08, 2.33, 31.4], [2.2, 9.45, 31.31], [2.32, 9.82, 27.08], [-0.05, 2.2, 28.22], [-7.32, 7.5, 37.61], [-5.05, 14.56, 38.01], [-5.05, 14.56, 34.67], [-7.31, 7.5, 34.53], [-7.31, 7.5, 31.28], [-5.04, 14.55, 31.23], [-5.13, 14.36, 27.86], [-7.31, 7.64, 27.8], [-0.97, 8.78, 37.61], [-4.14, 8.14, 38.01], [-4.14, 8.14, 34.67], [-0.96, 8.78, 34.53], [-0.97, 8.8, 31.38], [-4.14, 8.15, 31.19], [-3.92, 8.17, 27.28], [-0.83, 8.89, 28.1], [2.67, 6.21, 37.61], [-0.51, 5.57, 38.01], [-0.51, 5.57, 34.67], [2.67, 6.22, 34.53], [2.69, 6.23, 31.4], [-0.5, 5.57, 31.37], [-0.52, 5.6, 28.09], [2.59, 6.71, 28.25], [-4.6, 11.35, 37.61], [-7.77, 10.71, 38.01], [-7.77, 10.71, 34.67], [-4.59, 11.35, 34.53], [-4.61, 11.34, 31.42], [-7.79, 10.71, 31.3], [-7.85, 10.93, 27.98], [-4.53, 11.2, 28.27]], "largest_force_eV_per_A": 0.022}, "notes_on_the_results": {"warnings": ["Cu₃NbS₄'s bare levels, and so the dipole, are those of its partly filled plane, and may be far from a real surface's. So may the line-up, where the crystals hardly bond.", "Alone, the slab of Cu₃NbS₄ has rearranged, moving an atom of Cu by 4.1 Å. Its bare levels are that slab's, and the work is measured against it.", "The method joins the film to the table's slab again only where under 0.5 J/m² of work is left, so this joined cell is the search's own, and may not be the lowest. A lower one would have a higher work, and could have another line-up and dipole.", "The comparison with measurements had each search's own bare slabs and joined cell, so it doesn't test a work that is found this way."]}, "run_times": ["structure search with the learned potential PET-MAD and D3 (168 atoms): 270 s on 16 vCPUs (AMD EPYC).", "r²SCAN+rVV10 potentials and edges of a bulk crystal in our DFT code (8 atoms): 8 s on 16 vCPUs (Intel Xeon).", "HSE06 band edges of a bulk crystal in our DFT code (8 atoms): 28 s on 16 vCPUs (AMD EPYC).", "r²SCAN+rVV10 relaxation of a slab in our DFT code, 3 runs (48 to 168 atoms): 39 to 1,496 s each on 16 vCPUs (AMD EPYC, Intel Xeon).", "r²SCAN+rVV10 single point of a slab in our DFT code (168 atoms): 520 s on 60 vCPUs (Intel Xeon).", "r²SCAN+rVV10 single point of a slab in our DFT code, 2 runs (48 to 120 atoms): 86 to 516 s each on 16 vCPUs (Intel Xeon).", "r²SCAN+rVV10 single point of the table's slab in our DFT code (120 atoms): 281 s on 16 vCPUs (Intel Xeon).", "HSE06 band edges of Cu₃NbS₄, at listed points and over the zone, in our DFT code (8 atoms): 17 s on 16 vCPUs (AMD EPYC)."]}